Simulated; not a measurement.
{"reaction": "Nb(CH3)3F2 + Al(CH3)3 → Nb(CH3)4F + Al(CH3)2F", "what": "Exchange of ligands in the gas: F on Nb changes places with CH3 on the Al of Al(CH3)3.", "about": "One reaction of two uncharged molecules in the gas. The first is a precursor for atomic layer or chemical vapour deposition, a fragment of one or the product of its earlier exchanges, and the other a co-reactant, etchant, by-product or radical that it may meet. Such reactions run where doses overlap, and are only analogues of those on a surface. The reaction was listed by rule, so the same pair may react faster in another way, and its molecules may never have been made. Each is taken as a monomer, though some, such as BH3 and many of Al's, dimerise. Formulas show which atoms are joined, and no multiple bonds.", "method": {"program": "PySCF 2.15.1, in Gaussian basis sets with density fitting. Elements beyond Kr have scalar-relativistic core potentials, and lighter ones no relativity.", "search": "The learned potential OrbMol-v2 searched each molecule's shapes, conformers and spins. It sought the path from random guesses with the bonds half made, and by drawing the free molecules together, and followed each saddle down on both sides. Isomers of one complex are taken to interconvert freely.", "structures": "The lowest few forms of each molecule and the lowest path's saddles were relaxed in ωB97X-D3(BJ), in def2-TZVP with def2-SVP on C and H. So were that path's intermediates, and the reactants' complex and the deepest one where the potential binds them by over 34 kJ/mol, in one whole spin. That functional also gave the harmonic vibrations (by finite differences), the dipoles, the Mayer bond orders and the Hirshfeld charges, whose free atoms are spherical, spin-restricted Hartree–Fock ones.", "energies": "Single points on those structures in def2-TZVPD, with no counterpoise correction. ωB97M-V is the main method, and each molecule has the spin that is lowest in it. Open shells are unrestricted, and so is a singlet saddle, pair's complex or molecule with a partly filled d shell, where ωB97X-D3(BJ) finds that lower. Those states were tested for stability only in that functional, from which the others start. The d⁰ molecules of Cr, Ru and Os were tested too, unless a doubt says otherwise, but are taken as open shells only where all four functionals prefer that by 8 kJ/mol or more, since exact exchange favours it. Other singlet molecules are restricted and untested. r²SCAN has no exact exchange, and usually puts barriers too low. Spin–orbit coupling is left out, but for the levels of free O, OH and halogen atoms, which are from separate first-order PBE0 runs in our DFT code.", "CCSD(T)": "On restricted Hartree–Fock orbitals with a frozen core, in def2-TZVPP, plus MP2's change on going to def2-QZVPP. It isn't extrapolated to a complete basis. Transition metals' outer s and p shells, and the d shells of Ga to Br and In to I, are correlated in these valence bases with no counterpoise correction, which overbinds their saddles and complexes (by up to 26 kJ/mol, or 39%, in a few tests in MP2).", "thermal_terms": "Ideal gases at 1 bar, of rigid rotors with unscaled harmonic vibrations, each in one conformer. The entropy of modes under about 100 cm⁻¹ is damped by Grimme's formula. All the methods share these terms.", "rates": "Transition-state theory from the free reactants over each saddle, with Eckart's tunnelling. That is in series with their meeting, as hard spheres 5 Å across, and with the products' parting, by detailed balance with such a meeting (or for a single product, with its falling apart at kT/h). They're forward rates, in the limit of high pressure, with any complex in a steady state. An error of 10 kJ/mol changes one eightfold at 300 °C. The shared entropies' error can be tenfold too, and isn't in the spread."}, "known_errors": ["Against measurements on small molecules, ωB97M-V missed three of our five marks. Its reaction enthalpies are off by 7 kJ/mol on average (8%) in 27 cases with no transition metal, which passed, and by 20 (24%) in 14 with one, which missed. Its 16 rates of abstraction are off threefold on average, which passed. Its 12 other rates are off twentyfold, and their changes between like cases by 106%, which missed. The worst are its only two of transition metals: Ti(NMe2)4 with NH3 is ten million times too slow, for no known reason, and Fe(CO)4 with H2, which changes spin, 20,000 times too fast. Its 20 activation energies are off by 7 kJ/mol (42%), which missed. In that order CCSD(T), which lacks that Ti case, is off by 6%, 16%, elevenfold, eightfold and 21%. Four more cases have no calculated rate. Nearly all the rates are of silanes and germanes, and none is of Mo, W, Ru, Rh or Ir, nor of an exchange between centres, a silylation, an addition to an oxo or a transfer of O.", "In 47 random cases with a rate, most of them small, a separate search from other random starts gave one over ten times higher in 1 (2%), by 300,000 times, and over ten times lower in 2.", "DFT refines only the potential's lowest saddle for a stage, unless that fails. "], "molecules": {"Nb(CH3)3F2": {"spin": "singlet", "reacting_bonds": ["Nb–F 1.89 Å, order 0.97"], "charges_e": ["Nb +0.90"], "dipole_D": 0.01, "symmetry_number": 6}, "Al(CH3)3": {"spin": "singlet", "reacting_bonds": ["Al–C 1.96 Å, order 1.05"], "dipole_D": 0.01, "symmetry_number": 6}, "Nb(CH3)4F": {"spin": "singlet", "reacting_bonds": ["Nb–C 2.16 Å, order 1.08"], "charges_e": ["Nb +0.89"], "dipole_D": 0.61, "symmetry_number": 4}, "Al(CH3)2F": {"spin": "singlet", "reacting_bonds": ["Al–F 1.67 Å, order 1.06"], "charges_e": ["Al +0.65"], "dipole_D": 1.97, "symmetry_number": 2}}, "reaction_enthalpy_at_298_K_kJ_mol": {"ωB97M-V": 30.8, "PW6B95-D3(BJ)": 31.3, "PBE0-D3(BJ)": 32.8, "r²SCAN-D4": 43.0, "CCSD(T)": 23.4, "range": "19.6 kJ/mol, 61% of their mean size", "signs": "agree"}, "of_which_zero_point_kJ_mol": 5.2, "reaction_entropy_at_298_K_J_mol_K": -10.6, "ωB97M-V_reaction_free_energy_at_1_bar_kJ_mol": {"100 °C": 33.9, "200 °C": 33.7, "300 °C": 33.3, "400 °C": 32.7}, "paths": [{"whole_spin": "singlet", "tries": 64, "path": "The lowest found. A lower one may exist.", "stages": [{"no_barrier": "On the potential the free reactants can fall together into an intermediate with both the old and the new bonds with no barrier. ωB97X-D3(BJ) single points at 21 places on that approach, from +3 to -76 kJ/mol over those molecules in their lowest spins, show none over 4 kJ/mol, though one between two of them wouldn't show, and that functional and basis tend to bind more than ωB97M-V does."}, {"saddle_between": "an intermediate with both the old and the new bonds and the products' complex, by descents in DFT", "imaginary_mode_cm-1": "46i", "enthalpy_over_the_free_reactants_at_298_K_kJ_mol": {"ωB97M-V": 10.2, "PW6B95-D3(BJ)": 9.0, "PBE0-D3(BJ)": 11.4, "r²SCAN-D4": 21.6, "range": "12.6 kJ/mol, 97% of their mean size", "signs": "agree"}, "of_which_zero_point_kJ_mol": 10.7, "entropy_at_298_K_J_mol_K": -190.8, "parting": ["Nb–F 3.88 Å, order 0.00", "Al–C 2.72 Å, order 0.18"], "forming": ["Nb–C 2.20 Å, order 0.96", "Al–F 1.68 Å, order 1.00"], "charge_on_the_first_reactants_atoms_e": -0.09, "structure_Å": "Nb 0.00 0.00 0.00; C -0.58 -2.07 -0.14; H -1.65 -2.26 0.07; H -0.37 -2.40 -1.18; H 0.03 -2.68 0.54; C -1.46 0.18 -1.57; H -1.30 -0.58 -2.35; H -2.48 0.07 -1.16; H -1.37 1.18 -2.04; C -0.91 1.83 0.66; H -0.87 2.54 -0.18; H -1.95 1.73 1.01; H -0.29 2.24 1.48; F -3.34 -0.09 1.96; F 1.77 0.26 -0.54; Al -2.58 -0.13 3.46; C -0.24 -0.52 2.12; H 0.65 -1.10 2.45; H -1.08 -1.23 2.23; H -0.32 0.35 2.79; C -2.21 1.59 4.29; H -3.08 1.93 4.88; H -1.36 1.53 5.00; H -1.98 2.38 3.56; C -2.64 -1.82 4.43; H -3.51 -1.85 5.11; H -1.74 -1.96 5.05; H -2.73 -2.69 3.75"}], "lowest_complexes_found": [{"what": "the products' complex", "enthalpy_over_the_free_reactants_at_298_K_kJ_mol": {"ωB97M-V": -85.9, "PW6B95-D3(BJ)": -82.7, "PBE0-D3(BJ)": -74.9, "r²SCAN-D4": -74.4, "range": "11.5 kJ/mol, 14% of their mean size", "signs": "agree"}, "entropy_at_298_K_J_mol_K": -193.9, "parting": ["Nb–F 2.14 Å, order 0.32", "Al–C 4.48 Å, order 0.00"], "forming": ["Nb–C 2.16 Å, order 1.14", "Al–F 1.81 Å, order 0.60"], "other_bonds_between_the_two": ["F–Al 1.82 Å, order 0.60"], "charge_on_the_first_reactants_atoms_e": 0.01}, {"what": "an intermediate with both the old and the new bonds", "enthalpy_over_the_free_reactants_at_298_K_kJ_mol": {"ωB97M-V": -52.1, "PW6B95-D3(BJ)": -55.6, "PBE0-D3(BJ)": -48.1, "r²SCAN-D4": -49.9, "range": "7.5 kJ/mol, 15% of their mean size", "signs": "agree"}, "entropy_at_298_K_J_mol_K": -200.6, "parting": ["Nb–F 2.08 Å, order 0.42", "Al–C 2.07 Å, order 0.66"], "forming": ["Nb–C 2.56 Å, order 0.49", "Al–F 1.82 Å, order 0.53"], "charge_on_the_first_reactants_atoms_e": 0.08}, {"what": "the reactants' complex", "enthalpy_over_the_free_reactants_at_298_K_kJ_mol": {"ωB97M-V": -60.5, "PW6B95-D3(BJ)": -63.3, "PBE0-D3(BJ)": -57.2, "r²SCAN-D4": -58.9, "range": "6.1 kJ/mol, 10% of their mean size", "signs": "agree"}, "entropy_at_298_K_J_mol_K": -164.0, "parting": ["Nb–F 1.97 Å, order 0.60", "Al–C 1.98 Å, order 1.02"], "forming": ["Nb–C 3.69 Å, order 0.04", "Al–F 1.97 Å, order 0.30"], "charge_on_the_first_reactants_atoms_e": 0.27}]}], "rates": {"°C": [100, 200, 300, 400], "log10_rate_constant_cm3_per_molecule_and_s": {"ωB97M-V": [-17.7, -17.1, -16.7, -16.4], "PW6B95-D3(BJ)": [-17.6, -17.0, -16.6, -16.3], "PBE0-D3(BJ)": [-17.9, -17.3, -16.8, -16.5], "r²SCAN-D4": [-19.3, -18.4, -17.7, -17.2], "range": [1.7, 1.4, 1.1, 0.9]}, "ωB97M-V_log10_chance_per_collision": [-8.2, -7.7, -7.3, -7.0], "ωB97M-V_limited_at_300_°C_by": "a saddle", "ωB97M-V_tunnelling_factor_at_the_highest_saddle": [1.0, 1.0, 1.0, 1.0]}, "run_times": ["search over shapes, conformers and spins, with the learned potential OrbMol-v2, 4 runs (10 to 18 atoms): 19 to 45 s each on 4 vCPUs (AMD EPYC, Intel Xeon).", "ωB97X-D3(BJ) relaxations and vibrations, and single points in four functionals, in PySCF, 2 runs (15 to 18 atoms): 762 to 854 s each on 8 vCPUs (AMD EPYC).", "ωB97X-D3(BJ) relaxations and vibrations, and single points in four functionals, in PySCF, 2 runs (10 to 13 atoms): 127 to 320 s each on 4 vCPUs (AMD EPYC).", "search for a reaction's path, with the learned potential OrbMol-v2 (28 atoms): 1,154 s on 16 vCPUs (AMD EPYC).", "ωB97X-D3(BJ) single points along a path, in PySCF (28 atoms): 808 s on 16 vCPUs (Intel Xeon).", "ωB97X-D3(BJ) single points along a path, and a saddle search from its top, in PySCF (28 atoms): 12,242 s on 16 vCPUs (AMD EPYC).", "ωB97X-D3(BJ) relaxation of a complex, its vibrations, and single points in four functionals, in PySCF, 3 runs (28 atoms): 2,294 to 3,343 s each on 16 vCPUs (Intel Xeon).", "CCSD(T) in a triple-zeta basis, and MP2 in that and a quadruple-zeta one, in PySCF, 2 runs (15 to 18 atoms): 3,344 to 3,626 s each on 16 vCPUs (AMD EPYC, Intel Xeon).", "CCSD(T) in a triple-zeta basis, and MP2 in that and a quadruple-zeta one, in PySCF, 2 runs (10 to 13 atoms): 176 to 398 s each on 8 vCPUs (AMD EPYC)."]}